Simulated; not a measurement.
{"material": "F-43m BP(110) on F-43m ZnS(110)", "family": "junctions of semiconductors and insulators", "design": {"substrate": "ZnS", "film": "BP", "fit": 1}, "method": "One abrupt interface between two stoichiometric slabs in vacuum, at 0 K, with the film strained to the substrate. Indices are on the axes of each space group's standard setting. Each crystal was relaxed beforehand in r²SCAN+rVV10 in VASP. The learned potential PET-MAD ranked its faces and endings, and with D3 chose the arrangement, and but for magnetic metals and some other magnets set the film's thinning and inner displacements and each slab's far face, which DFT holds as they are. r²SCAN+rVV10 in our DFT code (PAW, 480 eV, dipole correction) relaxed up to 6 Å on each side of the interface, and the same atoms of each slab alone, for up to three pairs of endings. The values are those of the pair with the highest work of separation less the cost of its two cuts, which is the potential's less what the bare slabs gain in DFT. Band edges are those of the unstrained bulk crystals in HSE06, plus any spin–orbit shift from r²SCAN in VASP, lined up by the atoms' potentials in each slab's middle, and followed to the interface along any field there.", "check_against_measurements": {"summary": "The valence offsets were compared with published measurements on 103 pairs, whatever face was measured, and the conduction offsets on 40, many of them derived from measured gaps. They were 0.91 and 0.93 eV off (root mean square). Half of the valence offsets were within 0.38 eV, but 19 missed by over 1 eV, and the worst by 3.9 eV. Sorted afterwards, those with a face that is said to be made neutral by a partly filled plane, or with a warning of a field, did no better than predicting no change, and those with a gap of over 6 eV were about 1.2 eV off. The work and the dipole are unchecked. About a fifth of the library was added after this comparison: most of its magnets, ordered alloys and semimetals, every crystal of over 24 atoms, and those with Pr, Nd or a noble gas.", "properties": {"valence offset": {"bar": "missed, with a mean error in a change of 0.92 eV, against a bar of 0.35 and 1.76 for predicting no change", "least_change_taken_as_resolved": "0.95 eV"}, "conduction offset": {"bar": "missed, with a mean error in a change of 0.70 eV, against a bar of 0.35 and 1.42 for predicting no change", "least_change_taken_as_resolved": "0.95 eV"}}}, "known_limit": "Our DFT code often warns that a k-mesh, which is shifted off Γ, lacks the crystal's symmetry. For 107 bulk crystals with that warning, the HSE06 gaps were within 0.1 eV of VASP's. Its effect on the slabs is untested.", "warnings": ["Nothing tests how far the two crystals would react in time, or whether this interface could be grown. Other faces, endings or oxygen contents can give very different values."], "substrate": {"formula": "ZnS", "space_group": "F-43m", "lattice_lengths_A": [5.37, 5.37, 5.37], "face": "(110)", "cells_in_the_ending": 1, "outer_planes_before_relaxing": "ZnS, ZnS at 1.9 Å", "on_the_relaxed_bare_face": "each element's outermost atom lies at a depth of 0.0 Å for S and 0.6 Å for Zn", "hse06_gap_eV": 3.4, "r2scan_rvv10_gap_without_spin_orbit_coupling_eV": 2.7, "spin_orbit_coupling_included": true, "bare_ionisation_energy_eV": 6.79, "bare_electron_affinity_eV": 3.39}, "film": {"formula": "BP", "space_group": "F-43m", "lattice_lengths_A": [4.527, 4.527, 4.527], "face": "(110)", "cells_in_the_ending": 1, "outer_planes_before_relaxing": "BP, BP at 1.6 Å", "on_the_relaxed_bare_face": "each element's outermost atom lies at a depth of 0.0 Å for P and 0.5 Å for B", "note": "The lattice lengths are the unstrained crystal's, and the bare levels the strained film's.", "hse06_gap_eV": 1.95, "r2scan_rvv10_gap_without_spin_orbit_coupling_eV": 1.38, "spin_orbit_coupling_included": false, "bare_ionisation_energy_eV": 5.82, "bare_electron_affinity_eV": 3.87}, "fit": "3 cells of BP(110) on 2 of ZnS(110), with [1-1-2] along [001], in 40.8 Å² and 124 atoms; the film is strained by −3.1% and −3.1% in the plane and +1.1% along its normal", "values": {"valence_offset_eV": 1.86, "conduction_offset_eV": 0.41, "work_of_separation_J_per_m2": 1.02, "shortest_distance_across_A": 1.93, "interface_dipole_eV": 0.89, "alignment": "staggered (type II), with the lower conduction edge in ZnS and the higher valence edge in BP"}, "standard_errors": {}, "definitions": {"valence_offset_eV": "The film's valence edge less the substrate's.", "conduction_offset_eV": "The film's conduction edge less the substrate's.", "work_of_separation_J_per_m2": "The energy to part the interface into two relaxed slabs, with the film still strained.", "shortest_distance_across_A": "The shortest distance between an atom of the substrate and one of the film.", "interface_dipole_eV": "How far joining raises the film's levels against the substrate's, from where a common vacuum level puts them."}, "search": ["the learned potential PET-MAD, with D3's dispersion, relaxed 32 placings, and has a work of separation of 1.02 J/m² for this one", "ZnS ends, before relaxing and in one cell of its face, in ZnS, ZnS at 1.9 Å", "BP ends, before relaxing and in one cell of its face, in BP, BP at 1.6 Å"], "other_endings": [], "bonding": "shortest distance across 1.93 Å (B–S, the film's atom first); contacts within 1.17 times their covalent radii and 0.7 Å of both atoms' shortest: B–S 4.9 per nm² at 1.93–2.06 Å, B–Zn 2.5 per nm² at 2.08 Å, P–Zn 4.9 per nm² at 2.24–2.48 Å, P–S 2.5 per nm² at 2.38 Å", "structure": {"cell_A": [[0.0, 5.37, 0.0], [-7.595, 0.0, 0.0], [0.0, 0.0, 53.76]], "symbols": "Zn S Zn S Zn S Zn S Zn S Zn S Zn S Zn S Zn S Zn S Zn S Zn S Zn S Zn S Zn S Zn S Zn S Zn S Zn S Zn S B P B P B P B P B P B P B P B P B P B P B P B P B P B P B P B P B P B P B P B P B P B P B P B P B P B P B P B P B P B P B P B P B P B P B P B P B P B P B P B P B P B P", "substrate_atoms": 40, "positions_from_the_learned_potential_A": [[-1.9, 3.07, 7.35], [-0.0, 4.12, 6.79], [-3.8, 5.37, 8.73], [-1.9, 1.34, 8.83], [-1.9, 2.7, 10.73], [-3.8, 4.05, 10.68], [-0.0, 5.37, 12.6], [-1.9, 1.34, 12.6], [-1.9, 2.69, 14.5], [-0.0, 4.03, 14.5], [-3.8, 0.0, 16.4], [-1.9, 1.34, 16.4], [-1.9, 2.69, 18.3], [-3.8, 4.03, 18.3], [-3.78, 0.02, 20.18], [-1.89, 1.35, 20.19], [-1.91, 2.67, 22.1], [-3.78, 3.98, 22.04], [-3.47, 4.5, 24.28], [-2.05, 1.05, 23.81], [-5.7, 3.07, 7.35], [-3.8, 4.12, 6.79], [-7.59, 5.37, 8.73], [-5.7, 1.34, 8.83], [-5.7, 2.7, 10.73], [-7.59, 4.05, 10.68], [-3.8, 5.37, 12.6], [-5.7, 1.34, 12.6], [-5.7, 2.69, 14.5], [-3.8, 4.03, 14.5], [0.0, 0.0, 16.4], [-5.7, 1.34, 16.4], [-5.7, 2.69, 18.3], [0.0, 4.03, 18.3], [-0.01, 0.01, 20.15], [-5.71, 1.34, 20.26], [-5.72, 2.84, 22.02], [-0.04, 4.1, 22.08], [-7.51, 0.27, 23.84], [-6.03, 2.29, 24.42], [-5.06, 2.58, 46.46], [-4.34, 4.25, 46.97], [-4.9, 5.05, 45.19], [-4.28, 1.48, 45.15], [-4.9, 2.37, 43.53], [-4.28, 4.18, 43.55], [-4.9, 5.05, 41.92], [-4.28, 1.49, 41.92], [-4.9, 2.37, 40.3], [-4.28, 4.17, 40.3], [-4.9, 5.05, 38.68], [-4.28, 1.49, 38.68], [-4.9, 2.37, 37.07], [-4.28, 4.17, 37.07], [-4.9, 5.05, 35.45], [-4.28, 1.49, 35.45], [-4.9, 2.37, 33.83], [-4.28, 4.17, 33.83], [-4.9, 5.05, 32.21], [-4.28, 1.49, 32.21], [-4.9, 2.37, 30.6], [-4.28, 4.18, 30.6], [-4.89, 5.05, 28.98], [-4.27, 1.49, 28.99], [-4.93, 2.4, 27.42], [-4.23, 4.19, 27.38], [-4.82, 5.03, 25.78], [-4.42, 1.49, 25.82], [-7.59, 0.79, 46.46], [-6.87, 2.46, 46.97], [-7.43, 3.26, 45.19], [-6.81, 5.06, 45.15], [-7.43, 0.58, 43.53], [-6.81, 2.39, 43.55], [-7.43, 3.26, 41.92], [-6.81, 5.07, 41.92], [-7.43, 0.58, 40.3], [-6.81, 2.38, 40.3], [-7.43, 3.26, 38.68], [-6.81, 5.07, 38.68], [-7.43, 0.58, 37.07], [-6.81, 2.38, 37.07], [-7.43, 3.26, 35.45], [-6.81, 5.07, 35.45], [-7.43, 0.58, 33.83], [-6.81, 2.38, 33.83], [-7.43, 3.26, 32.21], [-6.81, 5.07, 32.21], [-7.43, 0.57, 30.59], [-6.81, 2.38, 30.61], [-7.44, 3.25, 29.01], [-6.82, 5.06, 28.98], [-7.44, 0.54, 27.34], [-6.83, 2.34, 27.42], [-7.34, 3.19, 25.79], [-6.71, 4.96, 25.8], [-2.53, 4.37, 46.46], [-1.8, 0.67, 46.97], [-2.37, 1.47, 45.19], [-1.74, 3.27, 45.15], [-2.37, 4.16, 43.53], [-1.75, 0.6, 43.55], [-2.37, 1.47, 41.92], [-1.75, 3.28, 41.92], [-2.37, 4.16, 40.3], [-1.75, 0.59, 40.3], [-2.37, 1.47, 38.68], [-1.75, 3.28, 38.68], [-2.37, 4.16, 37.07], [-1.75, 0.59, 37.07], [-2.37, 1.47, 35.45], [-1.75, 3.28, 35.45], [-2.37, 4.16, 33.83], [-1.75, 0.59, 33.83], [-2.37, 1.47, 32.21], [-1.75, 3.28, 32.21], [-2.37, 4.16, 30.59], [-1.75, 0.6, 30.57], [-2.36, 1.49, 28.94], [-1.74, 3.3, 28.97], [-2.32, 4.17, 27.34], [-1.78, 0.63, 27.26], [-2.46, 1.65, 25.59], [-1.73, 3.39, 25.64]], "relaxed_positions_A": [[-1.9, 3.07, 7.35], [-0.0, 4.12, 6.79], [-3.8, 5.37, 8.73], [-1.9, 1.34, 8.83], [-1.9, 2.7, 10.73], [-3.8, 4.05, 10.68], [0.0, 5.37, 12.6], [-1.9, 1.34, 12.6], [-1.9, 2.69, 14.5], [0.0, 4.03, 14.5], [-3.8, 0.0, 16.4], [-1.9, 1.34, 16.4], [-1.9, 2.69, 18.3], [-3.8, 4.03, 18.3], [-3.77, 0.03, 20.2], [-1.88, 1.36, 20.19], [-1.9, 2.66, 22.15], [-3.79, 3.96, 22.02], [-3.48, 4.42, 24.28], [-2.06, 0.99, 23.81], [-5.7, 3.07, 7.35], [-3.8, 4.12, 6.79], [-7.59, 5.37, 8.73], [-5.7, 1.34, 8.83], [-5.7, 2.7, 10.73], [-7.59, 4.05, 10.68], [-3.8, 5.37, 12.6], [-5.7, 1.34, 12.6], [-5.7, 2.69, 14.5], [-3.8, 4.03, 14.5], [0.0, 0.0, 16.4], [-5.7, 1.34, 16.4], [-5.7, 2.69, 18.3], [0.0, 4.03, 18.3], [-0.01, 0.02, 20.15], [-5.7, 1.35, 20.24], [-5.75, 2.84, 22.03], [-0.04, 4.12, 22.08], [-7.48, 0.33, 23.83], [-6.06, 2.27, 24.38], [-5.05, 2.53, 46.47], [-4.33, 4.2, 46.98], [-4.89, 5.0, 45.2], [-4.27, 1.43, 45.16], [-4.89, 2.32, 43.53], [-4.27, 4.13, 43.56], [-4.89, 5.0, 41.93], [-4.27, 1.44, 41.93], [-4.89, 2.32, 40.31], [-4.27, 4.13, 40.31], [-4.89, 5.0, 38.69], [-4.27, 1.44, 38.69], [-4.89, 2.32, 37.07], [-4.27, 4.13, 37.07], [-4.89, 5.0, 35.45], [-4.27, 1.44, 35.45], [-4.89, 2.32, 33.83], [-4.27, 4.13, 33.83], [-4.89, 5.0, 32.22], [-4.27, 1.44, 32.21], [-4.89, 2.32, 30.61], [-4.28, 4.13, 30.6], [-4.89, 5.01, 28.98], [-4.27, 1.44, 29.0], [-4.92, 2.35, 27.42], [-4.23, 4.14, 27.38], [-4.83, 4.98, 25.76], [-4.39, 1.42, 25.85], [-7.58, 0.74, 46.47], [-6.86, 2.41, 46.98], [-7.43, 3.21, 45.2], [-6.8, 5.01, 45.16], [-7.42, 0.53, 43.53], [-6.81, 2.34, 43.56], [-7.43, 3.21, 41.93], [-6.8, 5.02, 41.93], [-7.43, 0.53, 40.31], [-6.8, 2.34, 40.31], [-7.43, 3.21, 38.69], [-6.8, 5.02, 38.69], [-7.43, 0.53, 37.07], [-6.8, 2.34, 37.07], [-7.43, 3.21, 35.45], [-6.8, 5.02, 35.45], [-7.43, 0.53, 33.83], [-6.8, 2.34, 33.83], [-7.43, 3.21, 32.22], [-6.8, 5.02, 32.21], [-7.43, 0.52, 30.6], [-6.8, 2.32, 30.6], [-7.43, 3.2, 29.0], [-6.82, 5.0, 28.98], [-7.44, 0.49, 27.34], [-6.82, 2.29, 27.4], [-7.34, 3.13, 25.76], [-6.72, 4.91, 25.78], [-2.52, 4.32, 46.47], [-1.8, 0.62, 46.98], [-2.36, 1.42, 45.2], [-1.74, 3.22, 45.16], [-2.36, 4.11, 43.53], [-1.74, 0.55, 43.56], [-2.36, 1.42, 41.93], [-1.74, 3.23, 41.93], [-2.36, 4.11, 40.31], [-1.74, 0.55, 40.31], [-2.36, 1.42, 38.69], [-1.74, 3.23, 38.69], [-2.36, 4.11, 37.07], [-1.74, 0.55, 37.07], [-2.36, 1.42, 35.45], [-1.74, 3.23, 35.45], [-2.36, 4.11, 33.83], [-1.74, 0.55, 33.83], [-2.36, 1.42, 32.22], [-1.74, 3.23, 32.21], [-2.37, 4.11, 30.59], [-1.74, 0.55, 30.58], [-2.37, 1.44, 28.94], [-1.74, 3.24, 28.97], [-2.31, 4.11, 27.34], [-1.78, 0.57, 27.28], [-2.47, 1.59, 25.59], [-1.72, 3.32, 25.64]], "largest_force_eV_per_A": 0.053}, "run_times": ["structure search with the learned potential PET-MAD and D3 (124 atoms): 306 s on 16 vCPUs (AMD EPYC).", "r²SCAN+rVV10 potentials and edges of a bulk crystal in our DFT code, 2 runs (2 atoms): 4 to 6 s each on 16 vCPUs (AMD EPYC, Intel Xeon).", "HSE06 band edges of a bulk crystal in our DFT code, 2 runs (2 atoms): 7 to 9 s each on 16 vCPUs (Intel Xeon).", "r²SCAN+rVV10 relaxation of a slab in our DFT code, 3 runs (40 to 124 atoms): 19 to 417 s each on 16 vCPUs (AMD EPYC).", "r²SCAN+rVV10 single point of a slab in our DFT code, 3 runs (40 to 124 atoms): 29 to 85 s each on 16 vCPUs (AMD EPYC)."]}